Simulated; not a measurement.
{"series": "Adsorption of SiH4 on GaN(10-10)", "what_changes": "how the surface is ended", "about": "These values are gathered from the members' own records, and the series may have further members that aren't given here. A pair of members is compared in the methods that have both. The methods disagree on it if two put it in opposite orders, each by more than any stated margin, and it's otherwise too close to tell if one is within that margin. Signs are counted likewise. A percentage is null where the mean size is within the margin. Agreement between methods doesn't show that they're right.", "quantities": [{"quantity": "adsorption energy, in eV", "methods_and_checks": ["Plane-wave PAW DFT, with one adsorbate in a periodic slab's cell. A learned potential proposed the poses, r²SCAN+rVV10 relaxed the best, and the other functionals took its lowest structure, which they relaxed again on metals and left as it was elsewhere, so another form may be lower in them. Each value is for the lowest structure found in which the adsorbate stays whole, counted from the clean slab and the free adsorbate, and is negative for binding. A member that reacted in every start, or in effect in its lowest structure, is missing. Reactions weren't searched for and no barrier was calculated, so a member with no remark on a lower product may be only metastable too. Members can also differ in their cell, as each one's coverage shows, and unlike surfaces in their slab's thickness and in how fully they're ended."], "members": [{"member": "bare GaN(10-10)", "note": "1.0 per nm²; H partly bonded to the surface's Ga at 1.94 Å; the search also met a lower product of a reaction, at -2.53 eV in r²SCAN+rVV10; its class is unchecked against measurements", "r²SCAN+rVV10": -0.5, "rev-vdW-DF2": -0.43, "RPBE-D3": -0.42, "HSE06-D3": -0.58, "ωB97M-V": -0.49}, {"member": "GaN(10-10), with one F on each top Ga and one H on each top N", "note": "1.0 per nm²; no bond to the surface; its class is unchecked against measurements", "r²SCAN+rVV10": -0.32, "rev-vdW-DF2": -0.28, "RPBE-D3": -0.29, "HSE06-D3": -0.36, "ωB97M-V": -0.35}, {"member": "GaN(10-10), with one NH₂ on each top Ga and one H on each top N", "note": "1.0 per nm²; no bond to the surface; its class is unchecked against measurements", "r²SCAN+rVV10": -0.28, "rev-vdW-DF2": -0.22, "RPBE-D3": -0.26, "HSE06-D3": -0.34, "ωB97M-V": -0.31}, {"member": "GaN(10-10), with one OH on each top Ga and one H on each top N", "note": "1.0 per nm²; no bond to the surface; its class is unchecked against measurements", "r²SCAN+rVV10": -0.33, "rev-vdW-DF2": -0.26, "RPBE-D3": -0.3, "HSE06-D3": -0.36, "ωB97M-V": -0.36}], "agreement": {"margin": 0.05, "all methods": {"on_each_member's_sign": {"agree": 4, "disagree": 0}, "on_each_pair's_order": {"agree": 3, "disagree": 0, "too_close_to_tell": 3}}, "rev-vdW-DF2 against r²SCAN+rVV10": {"on_each_member's_sign": {"agree": 4, "disagree": 0}, "on_each_pair's_order": {"agree": 3, "disagree": 0, "too_close_to_tell": 3}, "mean_difference": 0.06, "mean_absolute_difference_as_percent_of_the_mean_size": 16.8, "mean_absolute_difference_in_changes_between_members_as_percent_of_their_mean_size": 14.9}, "RPBE-D3 against r²SCAN+rVV10": {"on_each_member's_sign": {"agree": 4, "disagree": 0}, "on_each_pair's_order": {"agree": 3, "disagree": 0, "too_close_to_tell": 3}, "mean_difference": 0.04, "mean_absolute_difference_as_percent_of_the_mean_size": 11.2, "mean_absolute_difference_in_changes_between_members_as_percent_of_their_mean_size": 26.9}, "HSE06-D3 against r²SCAN+rVV10": {"on_each_member's_sign": {"agree": 4, "disagree": 0}, "on_each_pair's_order": {"agree": 3, "disagree": 0, "too_close_to_tell": 3}, "mean_difference": -0.0525, "mean_absolute_difference_as_percent_of_the_mean_size": 14.7, "mean_absolute_difference_in_changes_between_members_as_percent_of_their_mean_size": 25.4}, "ωB97M-V against r²SCAN+rVV10": {"on_each_member's_sign": {"agree": 4, "disagree": 0}, "on_each_pair's_order": {"agree": 3, "disagree": 0, "too_close_to_tell": 3}, "mean_difference": -0.02, "mean_absolute_difference_as_percent_of_the_mean_size": 7.0, "mean_absolute_difference_in_changes_between_members_as_percent_of_their_mean_size": 17.9}}}]}